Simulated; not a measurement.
{"material": "Fm-3m MgO(100) on P-6m2 InSe(0001)", "family": "junctions of semiconductors and insulators", "design": {"substrate": "InSe P-6m2", "film": "MgO", "fit": 1}, "method": "One abrupt interface between two stoichiometric slabs in vacuum, at 0 K, with the film strained to the substrate. Indices are on the axes of each space group's standard setting. Each crystal was relaxed beforehand in r²SCAN+rVV10 in VASP. The learned potential PET-MAD ranked its faces and endings, and with D3 chose the arrangement, and but for magnetic metals and some other magnets set the film's thinning and inner displacements and each slab's far face, which DFT holds as they are. r²SCAN+rVV10 in our DFT code (PAW, 480 eV, dipole correction) relaxed up to 6 Å on each side of the interface, and the same atoms of each slab alone, for up to three pairs of endings. The values are those of the pair with the highest work of separation less the cost of its two cuts, which is the potential's less what the bare slabs gain in DFT. Band edges are those of the unstrained bulk crystals in HSE06, plus any spin–orbit shift from r²SCAN in VASP, lined up by the atoms' potentials in each slab's middle, and followed to the interface along any field there.", "check_against_measurements": {"summary": "The valence offsets were compared with published measurements on 103 pairs, whatever face was measured, and the conduction offsets on 40, many of them derived from measured gaps. They were 0.91 and 0.93 eV off (root mean square). Half of the valence offsets were within 0.38 eV, but 19 missed by over 1 eV, and the worst by 3.9 eV. Sorted afterwards, those with a face that is said to be made neutral by a partly filled plane, or with a warning of a field, did no better than predicting no change, and those with a gap of over 6 eV were about 1.2 eV off. The work and the dipole are unchecked. About a fifth of the library was added after this comparison: most of its magnets, ordered alloys and semimetals, every crystal of over 24 atoms, and those with Pr, Nd or a noble gas.", "properties": {"valence offset": {"bar": "missed, with a mean error in a change of 0.92 eV, against a bar of 0.35 and 1.76 for predicting no change", "least_change_taken_as_resolved": "0.95 eV"}, "conduction offset": {"bar": "missed, with a mean error in a change of 0.70 eV, against a bar of 0.35 and 1.42 for predicting no change", "least_change_taken_as_resolved": "0.95 eV"}}}, "known_limit": "Our DFT code often warns that a k-mesh, which is shifted off Γ, lacks the crystal's symmetry. For 107 bulk crystals with that warning, the HSE06 gaps were within 0.1 eV of VASP's. Its effect on the slabs is untested.", "warnings": ["Nothing tests how far the two crystals would react in time, or whether this interface could be grown. Other faces, endings or oxygen contents can give very different values."], "substrate": {"formula": "InSe", "space_group": "P-6m2", "lattice_lengths_A": [4.026, 4.026, 16.891], "face": "(0001)", "cells_in_the_ending": 1, "outer_planes_before_relaxing": "Se, In at 1.3 Å", "on_the_relaxed_bare_face": "each element's outermost atom lies at a depth of 0.0 Å for Se and 1.3 Å for In", "hse06_gap_eV": 1.1, "r2scan_rvv10_gap_without_spin_orbit_coupling_eV": 0.79, "spin_orbit_coupling_included": true, "bare_ionisation_energy_eV": 5.66, "bare_electron_affinity_eV": 4.56}, "film": {"formula": "MgO", "space_group": "Fm-3m", "lattice_lengths_A": [4.185, 4.185, 4.185], "face": "(100)", "cells_in_the_ending": 1, "outer_planes_before_relaxing": "MgO, MgO at 2.1 Å", "on_the_relaxed_bare_face": "each element's outermost atom lies at a depth of 0.0 Å for O and 0.0 Å for Mg", "note": "The lattice lengths are the unstrained crystal's, and the bare levels the strained film's.", "hse06_gap_eV": 6.69, "r2scan_rvv10_gap_without_spin_orbit_coupling_eV": 5.78, "spin_orbit_coupling_included": false, "bare_ionisation_energy_eV": 6.22, "bare_electron_affinity_eV": -0.47}, "fit": "5 cells of MgO(100) on 3 of InSe(0001), with [001] along [11-20], in 42.1 Å² and 138 atoms; the film is strained by +0.0% and −3.8% in the plane and +1.4% along its normal", "values": {"valence_offset_eV": -0.54, "conduction_offset_eV": 5.05, "work_of_separation_J_per_m2": 0.3, "shortest_distance_across_A": 3.21, "interface_dipole_eV": 0.02, "alignment": "straddling (type I), with the lower conduction edge in InSe and the higher valence edge in InSe"}, "standard_errors": {}, "definitions": {"valence_offset_eV": "The film's valence edge less the substrate's.", "conduction_offset_eV": "The film's conduction edge less the substrate's.", "work_of_separation_J_per_m2": "The energy to part the interface into two relaxed slabs, with the film still strained.", "shortest_distance_across_A": "The shortest distance between an atom of the substrate and one of the film.", "interface_dipole_eV": "How far joining raises the film's levels against the substrate's, from where a common vacuum level puts them."}, "search": ["the learned potential PET-MAD, with D3's dispersion, relaxed 32 placings, and has a work of separation of 0.56 J/m² for this one", "InSe ends, before relaxing and in one cell of its face, in Se, In at 1.3 Å", "MgO ends, before relaxing and in one cell of its face, in MgO, MgO at 2.1 Å"], "other_endings": [], "bonding": "shortest distance across 3.21 Å (Mg–Se, the film's atom first); contacts within 1.17 times their covalent radii and 0.7 Å of both atoms' shortest: none", "structure": {"cell_A": [[4.026, 0.0, 0.0], [-2.013, 10.46, 0.0], [0.0, 0.0, 64.0]], "symbols": "Se In In Se Se In In Se Se In In Se Se In In Se Se In In Se Se In In Se Se In In Se Se In In Se Se In In Se Se In In Se Se In In Se Se In In Se Mg O Mg O Mg O Mg O Mg O Mg O Mg O Mg O Mg O Mg O Mg O Mg O Mg O Mg O Mg O Mg O Mg O Mg O Mg O Mg O Mg O Mg O Mg O Mg O Mg O Mg O Mg O Mg O Mg O Mg O Mg O Mg O Mg O Mg O Mg O Mg O Mg O Mg O Mg O Mg O Mg O Mg O Mg O Mg O Mg O", "substrate_atoms": 48, "positions_from_the_learned_potential_A": [[0.0, 0.01, 6.62], [0.0, 2.33, 7.9], [0.0, 2.32, 10.68], [0.0, 0.0, 11.95], [2.01, 1.16, 15.07], [0.0, 0.0, 16.34], [0.0, 0.0, 19.13], [2.01, 1.16, 20.4], [0.0, 0.0, 23.52], [0.0, 2.32, 24.79], [0.0, 2.32, 27.58], [0.0, 0.0, 28.84], [2.01, 1.16, 31.96], [4.02, 0.0, 33.22], [-2.01, 10.46, 36.02], [2.02, 1.16, 37.33], [2.02, 3.49, 6.62], [2.02, 5.82, 7.9], [2.01, 5.81, 10.68], [2.01, 3.49, 11.95], [0.0, 4.65, 15.07], [2.01, 3.49, 16.34], [2.01, 3.49, 19.13], [0.0, 4.65, 20.4], [2.01, 3.49, 23.52], [2.01, 5.81, 24.79], [2.01, 5.81, 27.58], [2.01, 3.49, 28.84], [0.0, 4.65, 31.96], [2.01, 3.49, 33.22], [2.02, 3.46, 36.01], [0.01, 4.61, 37.32], [0.0, 6.98, 6.62], [0.0, 9.3, 7.9], [0.0, 9.3, 10.68], [0.0, 6.97, 11.95], [2.01, 8.14, 15.07], [0.0, 6.97, 16.34], [0.0, 6.97, 19.13], [2.01, 8.14, 20.4], [0.0, 6.97, 23.52], [0.0, 9.3, 24.79], [0.0, 9.3, 27.58], [0.0, 6.97, 28.84], [2.01, 8.14, 31.96], [-0.0, 6.97, 33.21], [0.0, 6.95, 36.02], [2.01, 8.12, 37.31], [2.06, 10.18, 57.36], [0.05, 10.18, 57.38], [0.05, 10.18, 55.25], [2.06, 10.18, 55.23], [2.06, 10.18, 53.14], [0.05, 10.18, 53.12], [0.05, 10.18, 51.01], [0.05, 8.09, 51.01], [2.06, 10.18, 48.89], [0.05, 10.18, 48.89], [0.05, 10.18, 46.77], [2.06, 1.82, 46.77], [2.06, 10.19, 44.64], [0.05, 10.19, 44.68], [0.05, 10.19, 42.53], [2.06, 10.19, 42.57], [2.06, 10.17, 40.43], [0.05, 10.16, 40.44], [0.05, 3.9, 57.36], [2.06, 3.9, 57.38], [2.06, 3.91, 55.25], [0.05, 3.9, 55.23], [0.05, 3.91, 53.14], [2.06, 3.91, 53.12], [2.06, 3.91, 51.01], [2.06, 1.82, 51.01], [0.05, 3.91, 48.89], [2.06, 3.91, 48.89], [2.06, 3.91, 46.77], [2.06, 6.0, 46.77], [0.05, 3.9, 44.63], [2.06, 3.9, 44.67], [2.06, 3.9, 42.49], [0.05, 3.9, 42.54], [0.05, 3.92, 40.33], [2.06, 3.91, 40.4], [2.06, 1.81, 57.36], [0.05, 1.81, 57.38], [0.05, 1.81, 55.25], [2.06, 1.81, 55.23], [2.06, 1.81, 53.14], [0.05, 1.81, 53.12], [0.05, 1.82, 51.01], [2.06, 10.18, 51.01], [2.06, 1.82, 48.89], [0.05, 1.82, 48.89], [0.05, 1.82, 46.77], [0.05, 3.91, 46.77], [2.06, 1.82, 44.63], [0.05, 1.82, 44.67], [0.05, 1.82, 42.49], [2.06, 1.81, 42.54], [2.06, 1.8, 40.32], [0.05, 1.81, 40.4], [0.05, 8.09, 57.36], [2.06, 8.09, 57.38], [2.06, 8.09, 55.25], [0.05, 8.09, 55.23], [0.05, 8.09, 53.14], [2.06, 8.09, 53.12], [2.06, 8.09, 51.01], [2.06, 6.0, 51.01], [0.05, 8.09, 48.89], [2.06, 8.09, 48.89], [2.06, 8.09, 46.77], [2.06, 10.18, 46.77], [0.05, 8.09, 44.64], [2.06, 8.09, 44.68], [2.06, 8.09, 42.54], [0.05, 8.09, 42.58], [0.05, 8.09, 40.44], [2.06, 8.09, 40.49], [2.06, 6.0, 57.36], [0.05, 6.0, 57.38], [0.05, 6.0, 55.25], [2.06, 6.0, 55.23], [2.06, 6.0, 53.14], [0.05, 6.0, 53.12], [0.05, 6.0, 51.01], [0.05, 3.91, 51.01], [2.06, 6.0, 48.89], [0.05, 6.0, 48.89], [0.05, 6.0, 46.77], [0.05, 8.09, 46.77], [2.06, 5.99, 44.64], [0.05, 5.99, 44.68], [0.05, 5.99, 42.52], [2.06, 5.99, 42.57], [2.06, 6.01, 40.43], [0.05, 6.02, 40.44]], "relaxed_positions_A": [[0.0, 0.01, 6.62], [0.0, 2.33, 7.9], [0.0, 2.32, 10.68], [0.0, 0.0, 11.95], [2.01, 1.16, 15.07], [0.0, 0.0, 16.34], [0.0, 0.0, 19.13], [2.01, 1.16, 20.4], [0.0, 0.0, 23.52], [0.0, 2.32, 24.79], [0.0, 2.32, 27.58], [0.0, 0.0, 28.84], [2.01, 1.16, 31.96], [4.03, 0.0, 33.22], [-2.01, 10.47, 36.01], [2.01, 1.17, 37.29], [2.02, 3.49, 6.62], [2.02, 5.82, 7.9], [2.01, 5.81, 10.68], [2.01, 3.49, 11.95], [0.0, 4.65, 15.07], [2.01, 3.49, 16.34], [2.01, 3.49, 19.13], [0.0, 4.65, 20.4], [2.01, 3.49, 23.52], [2.01, 5.81, 24.79], [2.01, 5.81, 27.58], [2.01, 3.49, 28.84], [0.0, 4.65, 31.96], [2.01, 3.49, 33.23], [2.01, 3.48, 36.01], [0.0, 4.64, 37.27], [0.0, 6.98, 6.62], [0.0, 9.3, 7.9], [0.0, 9.3, 10.68], [0.0, 6.97, 11.95], [2.01, 8.14, 15.07], [0.0, 6.97, 16.34], [0.0, 6.97, 19.13], [2.01, 8.14, 20.4], [0.0, 6.97, 23.52], [0.0, 9.3, 24.79], [0.0, 9.3, 27.58], [0.0, 6.97, 28.84], [2.01, 8.14, 31.96], [-0.0, 6.97, 33.22], [-0.0, 6.97, 36.0], [2.01, 8.14, 37.26], [2.06, 10.18, 57.42], [0.05, 10.18, 57.44], [0.05, 10.18, 55.31], [2.06, 10.18, 55.29], [2.06, 10.18, 53.2], [0.05, 10.18, 53.18], [0.05, 10.18, 51.07], [0.05, 8.09, 51.07], [2.06, 10.18, 48.95], [0.05, 10.18, 48.95], [0.05, 10.18, 46.83], [2.06, 1.81, 46.83], [2.06, 10.18, 44.7], [0.05, 10.18, 44.71], [0.05, 10.18, 42.58], [2.06, 10.19, 42.58], [2.06, 10.18, 40.48], [0.05, 10.17, 40.43], [0.05, 3.9, 57.42], [2.06, 3.9, 57.44], [2.06, 3.9, 55.31], [0.05, 3.9, 55.29], [0.05, 3.9, 53.2], [2.06, 3.9, 53.18], [2.06, 3.91, 51.07], [2.06, 1.81, 51.07], [0.05, 3.91, 48.95], [2.06, 3.91, 48.95], [2.06, 3.91, 46.83], [2.06, 6.0, 46.83], [0.05, 3.9, 44.7], [2.06, 3.9, 44.7], [2.06, 3.9, 42.56], [0.05, 3.9, 42.57], [0.05, 3.91, 40.43], [2.06, 3.91, 40.41], [2.06, 1.81, 57.42], [0.05, 1.81, 57.44], [0.05, 1.81, 55.31], [2.06, 1.81, 55.29], [2.06, 1.81, 53.2], [0.05, 1.81, 53.18], [0.05, 1.81, 51.07], [2.06, 10.18, 51.07], [2.06, 1.81, 48.95], [0.05, 1.81, 48.95], [0.05, 1.81, 46.83], [0.05, 3.91, 46.83], [2.06, 1.81, 44.7], [0.05, 1.81, 44.7], [0.05, 1.82, 42.56], [2.06, 1.81, 42.57], [2.06, 1.81, 40.43], [0.05, 1.81, 40.42], [0.05, 8.09, 57.42], [2.06, 8.09, 57.44], [2.06, 8.09, 55.31], [0.05, 8.09, 55.29], [0.05, 8.09, 53.2], [2.06, 8.09, 53.18], [2.06, 8.09, 51.07], [2.06, 6.0, 51.07], [0.05, 8.09, 48.95], [2.06, 8.09, 48.95], [2.06, 8.09, 46.83], [2.06, 10.18, 46.83], [0.05, 8.09, 44.71], [2.06, 8.09, 44.71], [2.06, 8.09, 42.59], [0.05, 8.09, 42.6], [0.05, 8.09, 40.49], [2.06, 8.09, 40.48], [2.06, 5.99, 57.42], [0.05, 5.99, 57.44], [0.05, 6.0, 55.31], [2.06, 5.99, 55.29], [2.06, 6.0, 53.2], [0.05, 6.0, 53.18], [0.05, 6.0, 51.07], [0.05, 3.91, 51.07], [2.06, 6.0, 48.95], [0.05, 6.0, 48.95], [0.05, 6.0, 46.83], [0.05, 8.09, 46.83], [2.06, 5.99, 44.7], [0.05, 5.99, 44.71], [0.05, 5.99, 42.58], [2.06, 5.99, 42.58], [2.06, 6.0, 40.47], [0.05, 6.01, 40.43]], "largest_force_eV_per_A": 0.071}, "run_times": ["structure search with the learned potential PET-MAD and D3 (138 atoms): 150 s on 16 vCPUs (AMD EPYC).", "r²SCAN+rVV10 potentials and edges of a bulk crystal in our DFT code, 2 runs (2 to 8 atoms): 6 to 7 s each on 16 vCPUs (AMD EPYC, Intel Xeon).", "HSE06 band edges of a bulk crystal in our DFT code, 2 runs (2 to 8 atoms): 4 to 10 s each on 16 vCPUs (AMD EPYC).", "r²SCAN+rVV10 relaxation of a slab in our DFT code, 3 runs (48 to 138 atoms): 44 to 1,075 s each on 16 vCPUs (AMD EPYC).", "r²SCAN+rVV10 single point of a slab in our DFT code, 3 runs (48 to 138 atoms): 20 to 232 s each on 16 vCPUs (AMD EPYC)."]}